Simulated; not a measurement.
{"series": "Pt clusters on bare C54-TiSi₂(001)", "what_changes": "the number of atoms", "about": "These values are gathered from the members' own records, and the series may have further members that aren't given here. A pair of members is compared in the methods that have both. The methods disagree on it if two put it in opposite orders, each by more than any stated margin, and it's otherwise too close to tell if one is within that margin. Signs are counted likewise. A percentage is null where the mean size is within the margin. Agreement between methods doesn't show that they're right.", "quantities": [{"quantity": "energy per atom over the bulk metal, in eV", "methods_and_checks": ["Slab DFT in our DFT code, on the lowest flat and heaped clusters that a search with learned potentials and DFT found. Each semilocal method relaxed those, and any hybrid's or VASP's values are single points. A positive binding is a gain. One that breaks or much stretches a bond of the slab counts as reacted, and is used only where no other was found, or where most clusters react. A cluster is heaped if an atom sits on top of others, or stands over 1.2 Å above one and clearly further from the slab, so an upright one counts. Any other is called flat, and can be tilted, puckered or even three-dimensional. Either may be a saddle. This method missed our own marks against measurements. In r²SCAN+rVV10, dimers' binding on metals had a median error of 47% (0.09 eV; always guessing the measured median gives 34%), too strong in 6 of 14, with the right sign in 10 of 11 changes over 0.1 eV. Lone atoms' binding, nearly all on metals, had a median error of 26% (0.53 eV; always guessing the measured median gives 15%), too strong in 21 of 26, with the right sign in 48 of 62 changes over 0.1 eV. Whether the flat cluster of six is the lower gave the observed wetting in 50 of 59 pairs, and wrongly said 'wets' in 9 and 'does not wet' in 0, while guessing that metals alone are wetted gets 50. No nitride, silica or passivated face was among these. The search can miss a form's lowest cluster, and the slab, its mesh or a sheet's cell can be too small. A search of twice the effort from another seed, on 25 random pairs whose surface mostly stays intact, ended over 0.1 eV lower for 8 of 129 structures and as much higher for 1 (by at most 1.2 eV, or 11% of that one's binding against free atoms). It found 6 forms that the first hadn't, and missed 3. With a denser mesh (and a metal one layer thicker) or a wider sheet, the binding per atom of 12 clusters of four against free atoms moved by at most 0.09 eV (2%). Heaped less flat moved by at most 0.11 eV (10% of its mean size), but for one case whose new search missed the lowest heap, by 2.0 eV."], "members": [{"member": "2 atoms", "note": "The surface reacts, and a lower structure may well have been missed.", "r²SCAN+rVV10": -1.77, "RPBE": -1.45, "PBEsol": -1.55}, {"member": "3 atoms", "note": "The surface reacts, and a lower structure may well have been missed.", "r²SCAN+rVV10": -1.97, "RPBE": -1.68, "PBEsol": -1.68}], "agreement": {"margin": 0.04, "all methods": {"on_each_member's_sign": {"agree": 2, "disagree": 0}, "on_each_pair's_order": {"agree": 1, "disagree": 0}}, "RPBE against r²SCAN+rVV10": {"on_each_member's_sign": {"agree": 2, "disagree": 0}, "on_each_pair's_order": {"agree": 1, "disagree": 0}, "mean_difference": 0.305, "mean_absolute_difference_as_percent_of_the_mean_size": 16.3, "mean_absolute_difference_in_changes_between_members_as_percent_of_their_mean_size": 15.0}, "PBEsol against r²SCAN+rVV10": {"on_each_member's_sign": {"agree": 2, "disagree": 0}, "on_each_pair's_order": {"agree": 1, "disagree": 0}, "mean_difference": 0.255, "mean_absolute_difference_as_percent_of_the_mean_size": 13.6, "mean_absolute_difference_in_changes_between_members_as_percent_of_their_mean_size": 35.0}}}]}